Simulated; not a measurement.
{"subject": "Segregation of Br to the Σ5 (310)[001] symmetric tilt boundary of Cu (fcc)", "series": ["Guests at the Σ5 (310)[001] symmetric tilt boundary of Cu (fcc), in which the guest changes", "Br at the grain boundaries of Cu (fcc), in which the boundary changes", "Br at the Σ5 (310)[001] symmetric tilt boundary of fcc metals, in which the host changes"], "method": "Plane-wave PAW r²SCAN, at a cutoff of 450 eV, with no spin–orbit coupling, zero-point energy or entropy. The periodic cell has 160 sites and one guest for every 0.81 nm² of the boundary, 9.1 Å from its images. Its size is fixed, and its second boundary, whose atoms are held, is 11.6 Å away. The learned potential PET-MAD proposed forms at the boundary from 22 starts. r²SCAN relaxed 6 of those forms, mostly the likeliest to be lowest. The perfect crystal, in a cell of 108 sites, was searched likewise. The starts had the guest both on sites and in holes, and an atom that it replaces goes to the perfect crystal. A guest beside a vacancy wasn't tried, and a large one may lie lower there. Relaxations ran to 0.015 eV/Å, looser than the program's default, on 4 k-points with a Gaussian smearing of 0.25 eV. Each energy is a single point on 32 k-points, at a smearing of 0.15 eV, with a search for lower electronic states, extrapolated to no smearing. In those the program solves a few k-points and interpolates to the rest, which isn't its default, and the search's trials take a coarser mesh. The other cells' meshes are about as dense. The other methods are such single points on r²SCAN's lowest structures, scaled to their own volume of Cu: PBEsol (360 eV, lengths × 0.9964) and RPBE (360 eV, lengths × 1.0269). Neighbours are an element's atoms up to 1.25 times as far as its nearest. A segregation energy is a form's energy less that of the guest's lowest form in the perfect crystal, so a negative one means that the boundary binds it. Whether the guest would dissolve or precipitate isn't tested.", "known_errors": "In our tests on 14 cases in metals, twice the area moved the lowest segregation energy by 0.04 eV on average (6% of the mean size, and at most 0.20 eV), and the change in the work of separation by 0.05 eV on average (5% of the mean size, and at most 0.39 eV). Harder searches on other potentials found a form over 0.05 eV lower, in the bulk or at the boundary, in none of 40 random cases, and on the faces in 1 of 40.", "lab_check": "This sort missed its lab check, of segregation energies in metals. Differences between guests' enthalpies in one metal were off by 0.43 eV, or 139% of their measured size. The median of three of our higher-energy boundaries stood for a polycrystal. Ours is the lowest site's energy at 0 K, while a measurement is made hot, and averages over many sites.", "clean_boundary": {"method": "r²SCAN", "crystal": "fcc", "sigma": 5, "disorientation_deg": 36.87, "energy_J_m2": 0.972, "excess_volume_A": 0.33, "work_of_separation_J_m2": 2.82, "roomiest_hole_radius_A": 2.03, "roomiest_hole_radius_in_the_bulk_A": 1.79, "repeat_in_coincidence_cells": 1, "found_by": "A search of 1,189 trials on interatomic potentials, ranked by the learned PET-MAD, varied the grains' slide, the boundary's number of atoms and its repeat, at the crystal's composition. r²SCAN relaxed the lowest candidates, and this is the lowest of those that ended soundly, or the simplest that ties with it."}, "in_the_perfect_crystal": [{"form": "in place of Cu", "r²SCAN": {"site_without_the_guest": {"neighbours": "12 Cu at a mean 2.53 Å", "Voronoi_volume_A3": 11.4}, "guest_to_neighbours_A": {"Cu": [2.64, 2.64, 2.64, 2.64, 2.64, 2.64, 2.64, 2.64, 2.64, 2.64, 2.64, 2.64]}, "guest_Voronoi_volume_A3": 13.0, "largest_move_of_the_host_A": 0.11, "guest_Bader_charge_e": -0.46}}], "at_the_boundary": [{"form": "in place of Cu, 1.1 Å from the plane", "such_places_per_nm2": 9.89, "r²SCAN": {"site_without_the_guest": {"neighbours": "10 Cu at a mean 2.49 Å", "Voronoi_volume_A3": 11.9}, "guest_to_neighbours_A": {"Cu": [2.33, 2.44, 2.56, 2.57, 2.77, 2.77, 2.79, 2.82, 2.83]}, "guest_Voronoi_volume_A3": 14.7, "largest_move_of_the_host_A": 0.36, "guest_Bader_charge_e": -0.48, "segregation_energy_eV": -1.24}}, {"form": "in place of Cu, on the plane (the roomiest site)", "such_places_per_nm2": 4.95, "r²SCAN": {"site_without_the_guest": {"neighbours": "14 Cu at a mean 2.75 Å", "Voronoi_volume_A3": 14.1}, "guest_off_that_site_A": 0.32, "guest_to_neighbours_A": {"Cu": [2.57, 2.58, 2.58, 2.59, 2.83, 2.85, 2.89, 2.9, 3.01, 3.02, 3.02, 3.03, 3.19, 3.19]}, "guest_Voronoi_volume_A3": 15.7, "largest_move_of_the_host_A": 0.12, "guest_Bader_charge_e": -0.4, "segregation_energy_eV": -1.22}}, {"form": "in place of Cu, on the plane (the tightest site)", "such_places_per_nm2": 4.95, "r²SCAN": {"site_without_the_guest": {"neighbours": "10 Cu at a mean 2.47 Å", "Voronoi_volume_A3": 11.4}, "guest_to_neighbours_A": {"Cu": [2.54, 2.55, 2.56, 2.57, 2.57, 2.57, 2.67, 2.68, 2.83, 2.83]}, "guest_Voronoi_volume_A3": 14.0, "largest_move_of_the_host_A": 0.31, "guest_Bader_charge_e": -0.5, "segregation_energy_eV": -0.94}}, {"form": "near a site of Cu, whose atom it has pushed into a hole, 0.9 Å from the plane", "such_places_per_nm2": 9.89, "r²SCAN": {"site_without_the_guest": {"neighbours": "10 Cu at a mean 2.49 Å", "Voronoi_volume_A3": 11.9}, "guest_off_that_site_A": 0.81, "guest_to_neighbours_A": {"Cu": [2.4, 2.4, 2.42, 2.45, 2.54, 2.63, 2.95, 2.99]}, "guest_Voronoi_volume_A3": 14.3, "largest_move_of_the_host_but_for_the_pushed_atom_A": 0.6, "guest_Bader_charge_e": -0.45, "segregation_energy_eV": -0.78}}, {"form": "in place of Cu, 1.6 Å from the plane", "such_places_per_nm2": 9.89, "r²SCAN": {"site_without_the_guest": {"neighbours": "11 Cu at a mean 2.54 Å", "Voronoi_volume_A3": 12.2}, "guest_to_neighbours_A": {"Cu": [2.44, 2.44, 2.64, 2.65, 2.69, 2.7, 2.74, 2.77, 2.79, 2.79, 2.99, 3.04]}, "guest_Voronoi_volume_A3": 14.3, "largest_move_of_the_host_A": 0.35, "guest_Bader_charge_e": -0.43, "segregation_energy_eV": -0.66}}, {"form": "in place of Cu, 2.1 Å from the plane", "such_places_per_nm2": 9.89, "r²SCAN": {"site_without_the_guest": {"neighbours": "12 Cu at a mean 2.56 Å", "Voronoi_volume_A3": 11.8}, "guest_off_that_site_A": 0.41, "guest_to_neighbours_A": {"Cu": [2.4, 2.4, 2.61, 2.64, 2.76, 2.78, 2.86, 2.88, 2.89, 2.92, 2.94, 3.0]}, "guest_Voronoi_volume_A3": 14.6, "largest_move_of_the_host_A": 0.41, "guest_Bader_charge_e": -0.45, "segregation_energy_eV": -0.65}}], "lowest_form": {"segregation_energy_eV": {"r²SCAN": -1.24, "PBEsol": -1.07, "RPBE": -1.03}, "agreement": "The methods agree on the sign. In r²SCAN, PBEsol and RPBE the boundary binds the guest. They span 0.21 eV, or 17% of the largest."}, "cohesion": {"method": "The cell is parted at the weakest cut that was found for the clean boundary (others may be as weak) by 13 Å of vacuum, with a dipole correction, and relaxed. The change in the work of separation is the guest's energy on the faces less that in its lowest form at the boundary (Rice and Wang's measure), so a positive one strengthens it and a negative one embrittles it. This is ideal brittle parting, with no plasticity, and it matters only as far as the guest gathers there. r²SCAN relaxed 4 of the potential's forms on the faces.", "lab_check": "This sort passed its lab check, of the sign of a guest's effect on cohesion in metals. Most of those measurements are loose, and the size of the change is unchecked.", "with_the_guest_in_its_lowest_form_on_or_just_under_either_face": {"form": "added, 1.7 Å beyond the outermost plane of a face", "r²SCAN": {"guest_to_neighbours_A": {"Cu": [2.46, 2.46, 2.55]}, "largest_move_of_the_host_A": 0.14, "guest_Bader_charge_e": -0.49, "change_in_work_function_eV": 0.24, "segregation_energy_eV": -4.61}, "change_in_work_of_separation_eV_per_guest": {"r²SCAN": -3.37, "PBEsol": -3.14, "RPBE": -3.02}, "at_this_coverage": {"r²SCAN": {"J_m2": -0.67, "percent_of_the_clean_work": -23.7}}, "agreement": "The methods agree on the sign. In r²SCAN, PBEsol and RPBE it lowers the work of separation of the boundary. They span 0.35 eV, or 10% of the largest."}, "with_the_guest_left_where_that_cut_finds_it": {"form": "1.2 Å beyond the outermost plane of a face, with one Cu site left empty 2.4 Å away", "r²SCAN": {"site_without_the_guest": {"neighbours": "6 Cu at a mean 2.46 Å"}, "guest_off_that_site_A": 2.39, "guest_to_neighbours_A": {"Cu": [2.47, 2.47, 2.56]}, "largest_move_of_the_host_A": 0.09, "guest_Bader_charge_e": -0.49, "change_in_work_function_eV": 0.19, "segregation_energy_eV": -4.44}, "change_in_work_of_separation_eV_per_guest": {"r²SCAN": -3.21, "PBEsol": -2.97, "RPBE": -2.87}, "at_this_coverage": {"r²SCAN": {"J_m2": -0.64, "percent_of_the_clean_work": -22.6}}, "agreement": "The methods agree on the sign. In r²SCAN, PBEsol and RPBE it lowers the work of this parting, which isn't the easiest. They span 0.34 eV, or 11% of the largest."}}, "structure": {"about": "The lowest form at the boundary, relaxed in r²SCAN, in Å, from the guest outwards. The boundary is normal to z.", "cell": [[7.151, 5.654, 0.0], [-7.151, 5.654, 0.0], [0.0, 0.0, 23.268]], "atoms": "Br 0.00 0.00 0.00; Cu 0.02 0.31 2.31; Cu 0.02 -2.13 -1.20; Cu -1.80 -0.29 -1.80; Cu 1.83 -0.28 -1.79; Cu -1.91 -1.49 1.34; Cu 0.01 1.48 -2.34; Cu 1.95 -1.49 1.33; Cu -1.78 2.10 -0.58; Cu 1.81 2.10 -0.57; Cu 0.01 2.72 1.07; Cu 0.02 -3.22 1.05; Cu -3.52 0.25 -0.11; Cu 0.01 -0.87 -3.43; Cu 3.55 0.26 -0.11; Cu 0.01 -2.00 3.17; Cu -1.75 2.00 2.65; Cu 1.79 2.01 2.65; Cu 0.01 3.71 -1.13; Cu -1.78 -3.71 -0.51; Cu -3.50 -1.97 -1.06; Cu 1.81 -3.71 -0.51; Cu 3.53 -1.97 -1.05; Cu -3.55 0.24 2.21; Cu -1.78 -0.33 3.79; Cu 1.81 -0.33 3.79; Cu 3.58 0.25 2.21; Cu -1.78 -2.58 -2.83; Cu 1.81 -2.58 -2.83; Cu -3.52 2.43 1.05; Cu 3.55 2.44 1.05; Cu -1.77 0.85 -3.99; Cu -3.56 1.43 -2.27; Cu 1.80 0.85 -3.99; Cu 3.58 1.43 -2.26; Cu -1.79 3.11 -2.83; Cu 1.82 3.11 -2.83; Cu 0.01 1.42 4.40; Cu 0.02 -4.29 -2.28; Cu -1.77 -3.72 2.63; Cu 1.80 -3.72 2.62; Cu 0.01 3.67 3.25; Cu -3.56 -0.87 -3.39; Cu 3.59 -0.87 -3.39; Cu -3.58 -2.00 3.19; Cu 3.61 -2.00 3.18; Cu 0.01 2.55 -4.56; Cu 0.01 -5.42 -0.11; Cu 0.01 -3.14 -4.52; Cu -5.27 -1.29 1.01; Cu 0.01 -0.88 5.46; Cu 5.29 -1.29 1.02; Cu -1.78 -1.44 -5.09; Cu 1.80 -1.44 -5.09; Cu -5.32 -0.33 -1.68; Cu 5.35 -0.32 -1.67; Cu 0.01 0.28 -5.67; Cu -3.56 1.41 4.36; Cu -1.77 -2.57 4.89; Cu 1.80 -2.57 4.89; Cu 3.59 1.41 4.36; Cu 0.02 4.79 -3.39; Cu 0.01 -5.47 2.20; Cu -1.78 3.10 4.92; Cu 0.02 -4.26 4.35; Cu 1.81 3.10 4.92; Cu -3.57 2.53 -4.54; Cu 3.59 2.53 -4.53; Cu -1.78 0.83 6.05; Cu 1.81 0.83 6.05; Cu -5.35 -0.33 3.78; Cu 5.38 -0.33 3.78; Cu -3.56 -0.87 5.47; Cu 3.59 -0.87 5.46; Cu -3.56 0.27 -5.65; Cu 3.59 0.27 -5.65; Cu -5.34 0.82 -3.96; Cu 5.37 0.82 -3.96; Cu -1.78 1.97 -6.24; Cu 1.81 1.97 -6.24; Cu -1.78 4.22 -5.09; Cu 1.81 4.22 -5.09; Cu 0.01 -2.00 -6.78; Cu 0.01 2.53 6.62; Cu 0.01 4.79 5.48; Cu 0.01 -3.13 6.59; Cu -1.77 -3.69 -6.22; Cu 1.80 -3.69 -6.22; Cu -1.77 -1.44 7.15; Cu 1.80 -1.44 7.15; Cu -1.78 -0.32 -7.32; Cu 1.80 -0.32 -7.32; Cu 0.01 3.66 -6.79; Cu 0.01 0.26 7.72; Cu 0.01 -5.39 -5.64; Cu -3.56 -2.00 -6.79; Cu -3.57 2.53 6.61; Cu 3.58 -2.00 -6.79; Cu 3.59 2.53 6.61; Cu 0.01 1.43 -7.92; Cu -5.35 0.83 6.04; Cu 5.38 0.83 6.04; Cu -1.78 4.22 7.16; Cu 1.80 4.22 7.16; Cu -3.56 0.26 7.72; Cu 3.59 0.26 7.72; Cu -1.78 1.96 8.30; Cu 1.80 1.97 8.30; Cu -3.57 1.43 -7.91; Cu 3.59 1.43 -7.91; Cu 0.01 -4.23 -7.90; Cu -1.77 -2.57 -8.51; Cu 1.80 -2.57 -8.51; Cu -5.35 -0.32 -7.32; Cu 0.01 -2.00 8.85; Cu 0.01 -0.87 -9.04; Cu 5.37 -0.32 -7.32; Cu -1.78 3.09 -8.51; Cu 1.80 3.09 -8.51; Cu -1.77 -3.69 8.30; Cu 1.80 -3.69 8.30; Cu 0.01 -5.39 7.72; Cu -1.77 -0.32 9.39; Cu 1.80 -0.32 9.39; Cu 0.01 3.66 8.86; Cu -1.78 0.86 -9.45; Cu 1.80 0.86 -9.45; Cu -3.56 -0.87 -9.04; Cu -3.56 -2.00 8.86; Cu 3.59 -0.87 -9.04; Cu 3.58 -2.00 8.86; Cu 0.01 1.42 9.97; Cu 0.01 4.79 -9.04; Cu -3.57 1.42 9.98; Cu 3.59 1.42 9.98; Cu -5.35 -0.32 9.39; Cu 5.37 -0.32 9.39; Cu -1.78 -1.38 -10.60; Cu 0.01 -4.23 9.98; Cu 1.80 -1.38 -10.60; Cu 0.01 2.44 -10.60; Cu -5.35 0.86 -9.45; Cu 5.37 0.86 -9.45; Cu -1.77 -2.57 10.58; Cu 1.80 -2.57 10.58; Cu 0.01 -3.21 -10.60; Cu 0.01 -0.87 11.11; Cu -1.78 3.08 10.58; Cu 1.80 3.09 10.58; Cu -3.56 2.44 -10.60; Cu 3.59 2.44 -10.60; Cu -1.78 0.86 11.52; Cu 1.80 0.86 11.52; Cu -3.56 -0.87 11.11; Cu 3.59 -0.87 11.11; Cu -5.35 -1.38 -10.60; Cu 5.37 -1.38 -10.60; Cu 0.01 4.79 11.11; Cu -5.35 0.86 11.52; Cu 5.37 0.86 11.52"}, "run_times": ["relaxations with the learned potential PET-MAD, which propose the guest's sites, 3 runs (108 to 160 atoms): 103 to 287 s each on 16 vCPUs (AMD EPYC, Intel Xeon).", "r²SCAN relaxation, 13 runs (108 to 161 atoms): 82 to 260 s each on 8 vCPUs (AMD EPYC).", "r²SCAN single point, with a search for lower electronic states, in the DFT code, 4 runs (108 to 161 atoms): 354 to 1,253 s each on 16 vCPUs (AMD EPYC, Intel Xeon, Intel Xeon 6975P-C).", "r²SCAN single point, with a search for lower electronic states, in the DFT code, 6 runs (108 to 160 atoms): 31 to 87 s each on one H200.", "PBEsol stresses of the perfect crystal, for its lattice, in the DFT code (1 atoms): 4 s on 16 vCPUs (AMD EPYC).", "PBEsol single point, with a search for lower electronic states, in the DFT code, 2 runs (108 atoms): 319 to 422 s each on 8 vCPUs (AMD EPYC).", "RPBE stresses of the perfect crystal, for its lattice, in the DFT code (1 atoms): 5 s on 16 vCPUs (AMD EPYC).", "RPBE single point, with a search for lower electronic states, in the DFT code, 2 runs (108 atoms): 466 to 794 s each on 8 vCPUs (AMD EPYC, Intel Xeon).", "PBEsol single point, with a search for lower electronic states, in the DFT code, 2 runs (160 atoms): 590 to 970 s each on 16 vCPUs (AMD EPYC, Intel Xeon).", "PBEsol single point, with a search for lower electronic states, in the DFT code, 3 runs (160 to 161 atoms): 26 to 37 s each on one H100.", "RPBE single point, with a search for lower electronic states, in the DFT code, 2 runs (160 atoms): 681 to 917 s each on 16 vCPUs (AMD EPYC, Intel Xeon).", "RPBE single point, with a search for lower electronic states, in the DFT code (160 atoms): 26 s on one H200.", "r²SCAN relaxation, 5 runs (160 to 161 atoms): 147 to 277 s each on 16 vCPUs (AMD EPYC, Intel Xeon, Intel Xeon 6975P-C).", "r²SCAN relaxation, 2 runs (160 atoms): 12 to 14 s each on one H100.", "r²SCAN single point, with a search for lower electronic states, in the DFT code, 2 runs (160 to 161 atoms): 71 s each on one H100.", "RPBE single point, with a search for lower electronic states, in the DFT code, 2 runs (160 to 161 atoms): 35 to 37 s each on one H100."]}